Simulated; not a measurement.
{"formula": "Mg4Rh3Ag", "space_group": "I4/mmm", "property": "orbital make-up of the electronic states", "method": {"name": "r²SCAN, with Löwdin's projections of the states", "program": "our DFT code", "known_error": "In our tests on 61 crystals, our DFT code and VASP agreed within 0.05 eV on a centre and 1 point on a share nine times in ten, but another choice of orbitals often changes a share by 10 to 60% of itself, and typically moves a centre by 0.1 eV, or by 0.3 for an early metal's d and 0.7 for a metal's p."}, "notes": ["Our DFT code projects the states on free atoms' orbitals, made orthogonal by Löwdin's method, and our own script averages over energy, so counts and shares are approximate.", "A shell's centre is the mean energy of the middle 80% of its filled states, over all its element's atoms, and its marks are the means around their 10% and 90% points. Its count includes its share of the bonds, so a formally empty shell has one too.", "Energies are from the Fermi level, and states are counted down to −12 eV. A shell may have gaps between its marks, so its centre is a mean and needn't be a level. Weight in a distant band can pull a mark far out, and the centre too.", "Densities of states are of both spins, and are converged to about 5%, except beside narrow peaks and in dips. Those at the Fermi level are averaged over about 0.1 eV, so beside a steep edge they take in its tail."], "caution": "Some of these results are doubtful; see the notes after them.", "structure": {"cell": {"a": 4.423, "c": 12.547}, "sites": [["Mg", "8g", 0, 0.5, 0.1311], ["Rh", "2a", 0, 0, 0], ["Rh", "4e", 0, 0, 0.2494], ["Ag", "2b", 0, 0, 0.5]], "relaxed_in": "r²SCAN", "starting_structure": "a guess, made by putting other elements into another crystal's structure, and relaxing or resizing it with learned potentials"}, "values": {"filled_shells": {"Rh 4d": {"electrons_per_atom": 8.9, "centre_eV": -1.8, "lower_mark_eV": -3.2, "upper_mark_eV": -0.7}, "Ag 4d": {"electrons_per_atom": 9.9, "centre_eV": -5.44, "lower_mark_eV": -5.7, "upper_mark_eV": -4.4}}, "states_at_the_fermi_level_per_eV_per_atom": 0.29, "mean_states_per_eV_per_atom_in_ranges_from_the_fermi_level": {"−1.5 to 0 eV": 1.11, "−0.3 to 0 eV": 0.36, "0 to 0.3 eV": 0.26, "0 to 1.5 eV": 0.28}, "shares_at_the_fermi_level_percent": {"Rh 4d": 45, "Ag 4d": 1, "the rest": 54}, "states_at_the_fermi_level_per_eV_per_atom_of_its_element": {"Rh 4d": 0.35, "Ag 4d": 0.019}}, "ground_state": {"method": "r²SCAN", "program": "our DFT code", "energy_above_hull_meV_per_atom": 0, "magnetic_order": "none"}, "notes_on_the_results": {"notes": ["Within 1.5 eV of the Fermi level the density of states, per eV and atom and averaged over about 0.1 eV, is highest (2.16) at −1.05 eV. It stays above half of that from −2.08 to −0.73 eV, which reaches beyond those 1.5 eV. Within 1.5 eV of the Fermi level it is lowest (0.22) at +0.60 eV.", "The rest of the states lies in shells that aren't named, such as most elements' outer s, or in no orbital, as between the atoms. At the Fermi level it is so large that the named shells are a poor description. Most metals' empty p shells aren't projected on, so their neighbours' counts and shares take in part of that weight."]}, "run_times": {"this_property": ["Our DFT code, r²SCAN single point with density of states (8 atoms, 9×9×9 k-mesh, 16×16×16 k-mesh for the density of states): 21 s on 16 vCPUs (AMD EPYC)."]}}